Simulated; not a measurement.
{"formula": "V12WGe3", "space_group": "Pmmm", "property": "Bader charges", "method": {"name": "r²SCAN, with Bader's analysis of the density", "program": "our DFT code", "known_error": "In our tests on over 100 crystals, our DFT code's and VASP's mean charges of an element differed by 0.01 e in the median, and by about 0.3 e at most, in perchlorates, where our DFT code's match a calculation with all the electrons."}, "notes": ["Sites are numbered by element in the order of the structure's list, and are given only where an element's atoms differ by 0.05 e or more.", "A Bader charge is not an oxidation state: in a salt it's usually smaller, and in an alloy it also counts how the atoms share the space.", "Our own script averages the atoms' charges, and gives any maximum of the density on a bond between two like atoms of a non-metal or metalloid to those atoms.", "Electrons between the atoms, as in an electride, count as an atom's unless the density has a maximum there.", "The values leave out spin–orbit coupling."], "values": {"mean_charges_e": {"V": 0.48, "W": -1.66, "Ge": -1.39}, "charges_of_unlike_sites_e": {"V1": 0.5, "V2": 0.48, "V3": 0.51, "V4": 0.44, "V5": 0.49}, "mean_basin_volumes_Å3": {"V": 11.6, "W": 21.3, "Ge": 18.4}}, "structure": {"cell": {"a": 4.747, "b": 4.777, "c": 9.505}, "sites": [["V", "2i", 0.2525, 0, 0], ["V", "2j", 0.2553, 0, 0.5], ["V", "2r", 0, 0.5, 0.1239], ["V", "2r", 0, 0.5, 0.3742], ["V", "4v", 0.5, 0.2538, 0.2514], ["W", "1f", 0.5, 0.5, 0], ["Ge", "1h", 0.5, 0.5, 0.5], ["Ge", "2q", 0, 0, 0.2515]], "relaxed_in": "r²SCAN", "starting_structure": "a guess, made by putting other elements into a known structure and scaling its cell"}, "ground_state": {"method": "r²SCAN", "program": "our DFT code", "energy_above_hull_meV_per_atom": 10, "magnetic_order": "none"}, "run_times": {"this_property": ["Our DFT code, r²SCAN single point with Bader charges (16 atoms, 448 k-points): 28 s on 16 vCPUs (AMD EPYC)."]}}